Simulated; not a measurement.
{"material": "amorphous Al₄₂Si₄₁Ta₁₇ oxide", "family": "silicate, aluminate and oxynitride glasses", "design": {"Al": 42, "Mg": 0, "Sr": 0, "La": 0, "Y": 0, "Sc": 0, "Ta": 17, "Ti": 0, "nitrogen": 0}, "nominal_atomic_percent": {"Al": 14.61, "Si": 14.26, "Ta": 5.91, "O": 65.22}, "method": "One small cell of this glass, which a learned potential quenched from the melt. r²SCAN in the DFT code relaxed the atoms without spin, in a cell whose volume the potential had set, and HSE06 was run on the result. A gap lies between a cell's highest filled and lowest empty levels at Γ, so tail and defect states count. The formation energy is from the elements' crystals and O₂ and N₂ molecules, with no correction. The quench is many orders of magnitude faster than any real melt's, and the glass has no hydrogen or pores, so a deposited film may be denser or lighter. This composition may crystallise or unmix when it is really melted.", "check_against_measurements": "None of these values has been checked against measurements.", "atoms_in_the_cell": {"Al": 11, "O": 51, "Si": 11, "Ta": 5}, "shows_crystalline_order": false, "formation_energy_ev_per_atom": -2.968, "r2scan_gap_ev": 3.354, "hse06_gap_ev": 4.548, "relaxation": {"converged": true, "steps": 13, "energy_change_ev": -0.239, "largest_force_left_ev_per_angstrom": 0.059}, "structure_from_the_learned_potential": {"cubic_cell_side_angstrom": 10.372, "positions_angstrom": {"Al": [[6.83, 9.527, 9.801], [7.394, 6.057, 3.646], [10.213, 3.172, 4.729], [2.112, 2.748, 7.789], [8.445, 9.397, 4.521], [1.715, 0.419, 5.666], [5.491, 5.274, 0.968], [4.374, 1.51, 5.699], [5.781, 9.268, 4.801], [4.561, 6.887, 3.703], [1.548, 10.111, 0.098]], "O": [[1.236, 7.026, 5.294], [9.005, 3.494, 0.837], [2.0, 10.275, 3.888], [2.488, 0.121, 9.023], [9.278, 5.758, 9.742], [8.236, 7.712, 3.405], [4.12, 2.993, 4.848], [0.596, 1.557, 4.889], [4.53, 6.121, 10.131], [2.588, 4.079, 6.719], [5.257, 8.528, 3.203], [6.476, 0.161, 8.464], [9.623, 2.428, 3.11], [9.689, 9.714, 3.104], [7.167, 9.564, 5.965], [5.498, 8.47, 10.016], [3.448, 7.945, 8.378], [7.072, 10.257, 3.681], [3.458, 5.495, 4.402], [0.802, 4.512, 4.188], [3.018, 7.619, 3.165], [2.626, 9.702, 1.377], [1.992, 5.169, 1.805], [4.992, 5.049, 6.359], [4.323, 10.289, 4.873], [2.439, 3.176, 9.545], [8.16, 4.586, 3.119], [0.33, 7.152, 2.795], [5.8, 5.985, 2.689], [9.518, 8.183, 0.863], [7.184, 10.277, 0.962], [7.147, 6.189, 5.386], [0.336, 0.576, 1.011], [9.793, 9.031, 5.57], [7.134, 2.177, 2.334], [4.94, 0.569, 2.302], [5.845, 6.942, 7.858], [1.055, 8.636, 9.452], [9.191, 3.491, 6.051], [2.833, 1.374, 6.662], [6.937, 4.832, 0.122], [10.306, 7.325, 7.585], [8.161, 8.559, 9.055], [4.462, 3.864, 1.277], [1.988, 2.253, 2.163], [8.482, 3.499, 8.628], [0.42, 2.352, 7.809], [5.955, 1.495, 6.332], [1.64, 9.228, 6.786], [8.493, 1.23, 7.158], [5.08, 7.575, 5.388]], "Si": [[9.535, 8.183, 2.453], [6.588, 0.624, 2.256], [8.379, 4.384, 9.98], [3.729, 4.35, 5.612], [5.845, 6.419, 6.322], [7.025, 0.542, 7.033], [0.457, 8.037, 6.242], [4.838, 7.338, 9.119], [2.297, 9.052, 8.35], [8.374, 3.217, 2.311], [9.252, 2.664, 7.439]], "Ta": [[1.621, 6.067, 3.614], [0.66, 0.995, 2.801], [9.622, 7.581, 9.391], [3.65, 9.607, 2.905], [2.67, 3.624, 0.992]]}}, "structure_relaxed_by_dft": {"cubic_cell_side_angstrom": 10.372, "positions_angstrom": {"Al": [[6.793, 9.49, 9.769], [7.412, 5.985, 3.685], [10.179, 3.172, 4.652], [2.114, 2.826, 7.798], [8.5, 9.416, 4.508], [1.642, 0.506, 5.774], [5.517, 5.256, 0.961], [4.387, 1.517, 5.704], [5.846, 9.242, 4.757], [4.577, 6.91, 3.671], [1.417, 10.183, 0.152]], "O": [[1.271, 7.077, 5.301], [9.034, 3.479, 0.788], [2.051, 10.29, 4.082], [2.537, 0.084, 9.189], [9.281, 5.711, 9.688], [8.252, 7.69, 3.435], [4.098, 2.98, 4.832], [0.591, 1.577, 4.84], [4.522, 6.1, 10.148], [2.602, 4.12, 6.709], [5.262, 8.552, 3.17], [6.534, 0.137, 8.425], [9.649, 2.39, 3.055], [9.744, 9.68, 3.083], [7.212, 9.549, 5.924], [5.413, 8.495, 9.978], [3.361, 7.89, 8.428], [7.111, 10.258, 3.636], [3.453, 5.511, 4.376], [0.78, 4.546, 4.174], [3.033, 7.683, 3.146], [2.252, 9.96, 1.688], [2.033, 5.187, 1.81], [5.023, 5.021, 6.306], [4.394, 10.28, 4.842], [2.402, 3.237, 9.568], [8.186, 4.53, 3.1], [0.323, 7.127, 2.799], [5.828, 5.983, 2.698], [9.429, 8.109, 0.879], [7.164, 10.234, 0.92], [7.204, 6.138, 5.428], [0.189, 0.736, 0.962], [9.852, 9.093, 5.575], [7.138, 2.155, 2.251], [4.923, 0.534, 2.263], [5.789, 6.932, 7.842], [0.983, 8.674, 9.537], [9.206, 3.501, 6.011], [2.856, 1.41, 6.7], [6.951, 4.807, 0.107], [10.311, 7.365, 7.596], [8.093, 8.431, 9.054], [4.478, 3.84, 1.288], [2.02, 2.289, 2.205], [8.491, 3.457, 8.586], [0.447, 2.313, 7.736], [5.981, 1.494, 6.309], [1.616, 9.281, 6.893], [8.534, 1.214, 7.087], [5.148, 7.55, 5.338]], "Si": [[9.523, 8.155, 2.46], [6.595, 0.601, 2.207], [8.379, 4.341, 9.938], [3.739, 4.35, 5.586], [5.867, 6.393, 6.311], [7.061, 0.537, 6.995], [0.49, 8.078, 6.266], [4.793, 7.312, 9.117], [2.261, 9.049, 8.459], [8.408, 3.168, 2.252], [9.268, 2.656, 7.381]], "Ta": [[1.631, 6.08, 3.631], [0.776, 0.926, 2.753], [9.597, 7.533, 9.4], [3.649, 9.647, 3.016], [2.697, 3.644, 1.013]]}}, "run_times": ["a learned potential's quench at 7 K/ps in LAMMPS, 4 melts to a run, 4 runs (399 to 400 atoms): 3,252 to 3,328 s each on 4 vCPUs (AMD EPYC).", "a learned potential's quench of 6 small cells in LAMMPS (78 atoms): 196 s on 4 vCPUs (AMD EPYC).", "r²SCAN relaxation, 6 runs (77 to 80 atoms): 27 to 79 s each on 16 vCPUs (Intel Xeon).", "r²SCAN single point, 6 runs (77 to 80 atoms): 9 to 16 s each on 16 vCPUs (Intel Xeon).", "HSE06 single point, 6 runs (77 to 80 atoms): 23 to 40 s each on 16 vCPUs (Intel Xeon)."]}